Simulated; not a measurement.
{"formula": "CaN", "space_group": "C2/m", "property": "orbital make-up of the electronic states", "method": {"name": "r²SCAN, with Löwdin's projections of the states", "program": "our DFT code", "known_error": "In our tests on 61 crystals, our DFT code and VASP agreed within 0.05 eV on a centre and 1 point on a share nine times in ten, but another choice of orbitals often changes a share by 10 to 60% of itself, and typically moves a centre by 0.1 eV, or by 0.3 for an early metal's d and 0.7 for a metal's p."}, "notes": ["Our DFT code projects the states on free atoms' orbitals, made orthogonal by Löwdin's method, and our own script averages over energy, so counts and shares are approximate.", "A shell's centre is the mean energy of the middle 80% of its filled states, over all its element's atoms, and its marks are the means around their 10% and 90% points. Its count includes its share of the bonds, so a formally empty shell has one too.", "What a shell has below the lowest energy that is counted, as in the 2s bands of N, O and F, is left out, so its count can be short.", "Energies are from the valence-band top, and states are counted down to −12 eV. A shell may have gaps between its marks, so its centre is a mean and needn't be a level. Weight in a distant band can pull a mark far out, and the centre too.", "The shares of the highest filled and the lowest empty state are means over any states that are degenerate with them. Those within 0.3 eV can differ, since a flatter band nearby can outweigh that state.", "The rest of the states lies in shells that aren't named, such as most elements' outer s, or in no orbital, as between the atoms. Most metals' empty p shells aren't projected on, so their neighbours' counts and shares take in part of that weight.", "The empty d shell of Ca is projected on for the shares, and not for the counts.", "The d shell of Ca is wide enough to take in part of the neighbours' states, so its weight in the filled states can be too high.", "The remaining notes are on the crystal's structure and ground state.", "r²SCAN can choose the wrong magnetic order, or give one to a crystal that really has none."], "caution": "The crystal's structure or ground state is in some doubt; see the notes after the results.", "values": {"filled_shells": {"N 2p": {"electrons_per_atom": 4.3, "centre_eV": -2.57, "lower_mark_eV": -7.2, "upper_mark_eV": -0.5}}, "shares_within_0.3_eV_of_the_valence_band_top_percent": {"N 2p": 76, "Ca 3d": 19, "the rest": 6}, "shares_within_0.3_eV_of_the_conduction_band_bottom_percent": {"N 2p": 46, "Ca 3d": 33, "the rest": 22}, "shares_of_the_highest_filled_state_percent": {"N 2p": 82, "Ca 3d": 15, "the rest": 3}, "shares_of_the_lowest_empty_state_percent": {"N 2p": 40, "Ca 3d": 34, "the rest": 26}}, "structure": {"cell": {"a": 12.659, "b": 3.552, "c": 6.264, "beta": 94.73}, "sites": [["Ca", "4i", 0.1455, 0, 0.4135], ["Ca", "4i", 0.3414, 0, 0.1143], ["N", "4i", 0.2589, 0, 0.7522], ["N", "4i", 0.4761, 0, 0.4093]], "relaxed_in": "r²SCAN", "starting_structure": "a guess, made by putting other elements into another crystal's structure, and relaxing or resizing it with learned potentials"}, "ground_state": {"method": "r²SCAN", "program": "our DFT code", "energy_above_hull_meV_per_atom": 0, "magnetic_order": "antiferromagnetic"}, "notes_on_the_results": {"notes": ["The remaining notes are on the crystal's structure and ground state.", "Where a spin is spread over several atoms, as here, the gap in r²SCAN was typically about half of HSE06's in our tests."]}, "run_times": {"this_property": ["Our DFT code, r²SCAN single point with density of states, 2 runs (16 atoms, 5×5×5 k-mesh, 9×9×9 k-mesh for the density of states, spin-polarised): 38 to 55 s each on 16 vCPUs (AMD EPYC).", "Of these, the runs added for the analysis of the shells (methods run: r²SCAN) used 15 vCPU-minutes.", "Of these, the runs added for the analysis of the band edges (methods run: r²SCAN) used 10 vCPU-minutes.", "A calculation may also rest on runs that weren't added for it."]}}